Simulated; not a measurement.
{"property": "nucleation of a metal on a surface: a small cluster, flat against heaped", "metal": "Ru", "atoms": 3, "substrate": "fluorinated α-Al₂O₃(0001), with 15.3 bridging F per nm²", "series": ["Ru clusters on fluorinated α-Al₂O₃(0001), with 15.3 bridging F per nm², by the number of atoms", "Clusters of 3 atoms on fluorinated α-Al₂O₃(0001), with 15.3 bridging F per nm², by the metal", "Clusters of 3 Ru atoms, by the substrate"], "slab": "The slab was cut from the bulk crystal, with 4 Al–O₃–Al layers, of which the lowest is held. Each outer Al and its three O were replaced by three F. Its back has the same ending, which is held too. Its cell has 126 atoms.", "method": "Plane-wave PAW DFT, with a dipole correction, a 2×2 k-mesh and 0.03 eV of Gaussian smearing, from which the energies are extrapolated to none. r²SCAN+rVV10 (cutoff 570 eV) chose the structures. PBEsol (510 eV) and rev-vdW-DF2 (510 eV) relaxed those again wherever they give a value, with no wider search. All are on r²SCAN+rVV10's lattice. In the DFT code each final energy had a search for lower electronic states with collinear spins, which doesn't try every magnetic order. There is no spin–orbit, zero-point or thermal term, and no vibrations were calculated. The free atom is in each method's lowest state, which needn't be the real atom's.", "search": "The learned potentials PET-MAD-S v1.6.0 and PET-OMat-S v1.0.0 (with D3) and a third one relaxed 370 random, grown and altered starts, and any that split or came within 4.3 Å of its periodic image was dropped. r²SCAN+rVV10 at 450 eV on a 1×1 k-mesh shifted off Γ began to relax 15 of their low structures, and went on with 11, of which 6 had the full settings. A potential also chose some of the relaxations' steps, but every structure here ends on DFT's own forces (at most 0.06 eV/Å, or 0.08 in the other relaxed methods).", "definitions": "A cluster is heaped if an atom sits on top of others, or stands over 1.2 Å above one and clearly further from the slab, so an upright one counts. Any other is called flat, and can be tilted, puckered or even three-dimensional. Either may be a saddle. One under which a bond of the slab has parted counts apart, as reacted. Reactions, alloying and defects weren't searched for. But for their difference, the energies are of the lower of flat and heaped, and a positive binding is a gain.", "known_errors": "This method missed our own marks against measurements. In r²SCAN+rVV10, dimers' binding on metals had a median error of 47% (0.09 eV; always guessing the measured median gives 34%), too strong in 6 of 14, with the right sign in 10 of 11 changes over 0.1 eV. Lone atoms' binding, nearly all on metals, had a median error of 26% (0.53 eV; always guessing the measured median gives 15%), too strong in 21 of 26, with the right sign in 48 of 62 changes over 0.1 eV. Whether the flat cluster of six is the lower gave the observed wetting in 50 of 59 pairs, and wrongly said 'wets' in 9 and 'does not wet' in 0, while guessing that metals alone are wetted gets 50. No nitride, silica or passivated face was among these. A search of twice the effort from another seed, on 25 random pairs of this sort, ended over 0.1 eV lower for 8 of 129 structures and as much higher for 1 (by at most 1.2 eV, or 11% of that one's binding against free atoms). It found 6 forms that the first hadn't, and missed 3. With a denser mesh (and a metal one layer thicker) or a wider sheet, the binding per atom of 12 clusters of four against free atoms moved by at most 0.09 eV (2%). Heaped less flat moved by at most 0.11 eV (10% of its mean size), but for one case whose new search missed the lowest heap, by 2.0 eV.", "doubts": ["Some of these results are doubtful; see the notes after them."], "energies_eV": {"binding per atom, against lone adatoms": {"r²SCAN+rVV10": 2.18, "PBEsol": 3.0, "rev-vdW-DF2": 2.63}, "binding of the last atom, against a lone adatom": {"r²SCAN+rVV10": 3.74, "PBEsol": 4.53, "rev-vdW-DF2": 3.96}, "energy per atom over the bulk metal": {"r²SCAN+rVV10": 4.32, "PBEsol": 4.75, "rev-vdW-DF2": 4.4}, "binding per atom, against free atoms": {"r²SCAN+rVV10": 2.35, "PBEsol": 3.02, "rev-vdW-DF2": 2.76}}, "agreement_on_the_sign": {"binding per atom, against lone adatoms": "all 3 methods agree"}, "forms_not_found": {"flat": "Of the flat structures that r²SCAN+rVV10 followed, 6 became heaped and 1 didn't converge."}, "structures_in_r²SCAN+rVV10": {"surface_cell_ang": [[12.58, 0.0], [-6.29, 10.89]], "heaped": {"shape": "planar", "raised_atoms": 2, "distances_between_neighbours_ang": [2.3, 2.3, 2.42], "each_atom's_nearest_in_the_slab_ang": ["F 2.61, F 2.66", "F 4.13", "F 4.12"], "heights_over_the_clean_slab's_highest_atom_but_H_ang": [2.1, 4.01, 4.05], "largest_move_of_a_slab_atom_but_H_ang": 0.02, "bader_charge_e": 0.05, "atoms'_Hirshfeld_moments_muB": [2.1, 2.9, 2.9], "moment_of_the_cell_muB": 8.0, "highest_filled_and_lowest_empty_level_on_the_mesh_from_the_vacuum_eV": [-3.63, -2.93], "binding_within_the_cluster_lifted_off_and_frozen_eV": 6.56, "binding_of_that_frozen_cluster_to_the_slab_eV": 0.5, "distance_to_its_periodic_image_ang": 10.2, "atoms_from_its_middle_ang": ["Ru 0.04 -0.23 -1.29", "Ru -1.23 0.04 0.62", "Ru 1.19 0.18 0.67"], "nearest_slab_atoms_ang": ["F 1.58 -0.48 -3.38", "F -1.43 -0.97 -3.38", "F -0.34 1.90 -3.39", "F 0.55 -2.75 -3.39"]}}, "lone_adatom": {"binding_against_the_free_atom_eV": {"r²SCAN+rVV10": 0.17, "PBEsol": 0.02, "rev-vdW-DF2": 0.13}, "in_r²SCAN+rVV10": {"each_atom's_nearest_in_the_slab_ang": ["F 3.20"], "heights_over_the_clean_slab's_highest_atom_but_H_ang": [2.69], "largest_move_of_a_slab_atom_but_H_ang": 0.0, "bader_charge_e": 0.06, "atoms'_Hirshfeld_moments_muB": [3.9], "moment_of_the_cell_muB": 4.0, "highest_filled_and_lowest_empty_level_on_the_mesh_from_the_vacuum_eV": [-4.31, -2.7]}}, "free_atom's_unpaired_electrons": {"r²SCAN+rVV10": 4.0, "PBEsol": 4.0, "rev-vdW-DF2": 4.0, "HSE06+D3(BJ)": 4.0}, "bulk_metal_cohesive_energy_eV": {"r²SCAN+rVV10": 6.67, "PBEsol": 7.77, "rev-vdW-DF2": 7.16}, "clean_slab_in_r²SCAN+rVV10": {"band_edges_from_the_vacuum_on_a_3x3_mesh_through_Gamma_eV": [-9.32, -1.61]}, "other_runs": "Those of the lone adatom, the clean slab and the other references are in this pair's record of two atoms, and each smaller cluster's in its own.", "notes_on_the_results": {"doubts": ["1 of the promising structures' relaxations didn't converge, and could have ended lower."]}, "run_times": ["relaxations with a learned potential, and not DFT, 4 runs (129 atoms): 1 to 27 s each on one shared H100.", "search for a cluster's structures on the learned potential PET-MAD-S v1.6.0 (129 atoms): 545 s on 8 vCPUs (Intel Xeon).", "search for a cluster's structures on the learned potential PET-OMat-S v1.0.0 (129 atoms): 627 s on 8 vCPUs (Intel Xeon).", "r²SCAN+rVV10 points of a first look at a cluster, in the DFT code, 4 runs (129 atoms): 415 to 634 s each on 8 vCPUs (AMD EPYC 9755, Intel Xeon).", "r²SCAN+rVV10 points of a first look at a cluster (first steps chosen on PET-MAD-S v1.6.0, corrected to them), in the DFT code, 4 runs (129 atoms): 524 to 891 s each on 8 vCPUs (AMD EPYC, AMD EPYC 9755, Intel Xeon).", "r²SCAN+rVV10 points of a first look at a cluster (first steps chosen on PET-OMat-S v1.0.0, corrected to them), in the DFT code, 7 runs (129 atoms): 419 to 651 s each on 8 vCPUs (AMD EPYC 9755, Intel Xeon).", "r²SCAN+rVV10 points that relax a cluster (first steps chosen on PET-OMat-S v1.0.0, corrected to them), in the DFT code, 7 runs (129 atoms): 158 to 1,268 s each on 8 vCPUs (AMD EPYC 9755, Intel Xeon).", "r²SCAN+rVV10 points that relax a cluster, in the DFT code, 2 runs (129 atoms): 209 to 300 s each on 8 vCPUs (AMD EPYC 9755, Intel Xeon).", "r²SCAN+rVV10 points that relax a cluster (first steps chosen on PET-MAD-S v1.6.0, corrected to them), in the DFT code, 2 runs (129 atoms): 453 to 460 s each on 8 vCPUs (AMD EPYC 9755).", "r²SCAN+rVV10 points that relax a cluster, with the search for lower states (first steps chosen on PET-OMat-S v1.0.0, corrected to them), in the DFT code, 3 runs (129 atoms): 1,576 to 3,054 s each on 16 vCPUs (AMD EPYC 9755, Intel Xeon, Intel Xeon 6975P-C).", "r²SCAN+rVV10 points that relax a cluster, with the search for lower states, in the DFT code, 6 runs (129 atoms): 1,202 to 8,379 s each on 16 vCPUs (AMD EPYC, AMD EPYC 9755, Intel Xeon).", "r²SCAN+rVV10 points that relax a cluster, with the search for lower states (first steps chosen on PET-MAD-S v1.6.0, corrected to them), in the DFT code (129 atoms): 6,323 s on 16 vCPUs (Intel Xeon 6975P-C).", "PBEsol points that relax a cluster, with the search for lower states, in the DFT code (129 atoms): 655 s on 16 vCPUs (Intel Xeon).", "rev-vdW-DF2 points that relax a cluster, with the search for lower states, in the DFT code (129 atoms): 978 s on 16 vCPUs (Intel Xeon).", "r²SCAN+rVV10 single points of a cluster lifted off its slab, with the search for lower states, in the DFT code (3 atoms): 343 s on 8 vCPUs (Intel Xeon)."]}